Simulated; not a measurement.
{"series": "Local modes of Ta_Hf–H_i in monoclinic HfO₂, by charge", "what_changes": "the charge", "about": "These values are gathered from the members' own records, and the series may have further members that aren't given here. A pair of members is compared in the methods that have both. The methods disagree on it if two put it in opposite orders, each by more than any stated margin, and it's otherwise too close to tell if one is within that margin. Signs are counted likewise. A percentage is null where the mean size is within the margin. Agreement between methods doesn't show that they're right.", "quantities": [{"quantity": "the harmonic wavenumber of the highest local vibrational mode of the defect's light atoms and their neighbours, in cm⁻¹", "methods_and_checks": ["Plane-wave PAW DFT in VASP, by finite displacements, in cells of 64 to 224 sites. Each method relaxes the defect itself, on one fixed lattice. A mode counts as local only outside the host's phonon bands, so a defect with none may still vibrate faster than one whose mode lies in a gap between them. Another method's value is for the mode that is highest in r²SCAN, though it may not be that method's own highest. It's r²SCAN's value times their ratio, which may be from a smaller cell or fewer k-points. A small v is a vacancy. For modes of H, r²SCAN passed a check against 43 measured lines, mostly stretches, in Si, Ge, III–V and II–VI compounds and oxides. Taking the anharmonic fundamental where one is given, it was 3.3% off on average and 12% at worst, and its changes between defects in one host were 15% off, with the right sign in all 61 that were over 3%. Ten of those stretches have only a harmonic value, which was 5% too high on average. With the same anharmonic shifts, HSE06 was about 4% off (mostly too high), PBEsol 6% (mostly too low) and RPBE 3%."], "members": [{"member": "-1", "note": "In r²SCAN it lies 116% above the host's phonon bands. The light atom with the largest share is H (99%), which is nearest to Ta at 1.79 Å and O at 2.14 Å.", "r²SCAN": 1770.0, "HSE06": 1762.0, "PBEsol": 1659.0, "RPBE": 1713.0}, {"member": "0", "note": "In r²SCAN it lies 136% above the host's phonon bands. The light atom with the largest share is H (99%), which is nearest to Ta at 1.74 Å and O at 2.13 Å.", "r²SCAN": 1936.0, "HSE06": 1953.0, "PBEsol": 1780.0, "RPBE": 1835.0}], "agreement": {"margin": 10.0, "all methods": {"on_each_member's_sign": {"agree": 2, "disagree": 0}, "on_each_pair's_order": {"agree": 1, "disagree": 0}}, "HSE06 against r²SCAN": {"on_each_member's_sign": {"agree": 2, "disagree": 0}, "on_each_pair's_order": {"agree": 1, "disagree": 0}, "mean_difference": 4.5, "mean_absolute_difference_as_percent_of_the_mean_size": 0.7, "mean_absolute_difference_in_changes_between_members_as_percent_of_their_mean_size": 15.1}, "PBEsol against r²SCAN": {"on_each_member's_sign": {"agree": 2, "disagree": 0}, "on_each_pair's_order": {"agree": 1, "disagree": 0}, "mean_difference": -134.0, "mean_absolute_difference_as_percent_of_the_mean_size": 7.2, "mean_absolute_difference_in_changes_between_members_as_percent_of_their_mean_size": 27.1}, "RPBE against r²SCAN": {"on_each_member's_sign": {"agree": 2, "disagree": 0}, "on_each_pair's_order": {"agree": 1, "disagree": 0}, "mean_difference": -79.0, "mean_absolute_difference_as_percent_of_the_mean_size": 4.3, "mean_absolute_difference_in_changes_between_members_as_percent_of_their_mean_size": 26.5}}}]}